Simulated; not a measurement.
{"series": "Thermal ALD on Ir(211) from Ir(MeCp)(cod)", "what_changes": "the co-reactant", "about": "These values are gathered from the members' own records, and the series may have further members that aren't given here. A pair of members is compared in the methods that have both. The methods disagree on it if two put it in opposite orders, each by more than any stated margin, and it's otherwise too close to tell if one is within that margin. Signs are counted likewise. A percentage is null where the mean size is within the margin. Agreement between methods doesn't show that they're right.", "quantities": [{"quantity": "the lowest temperature at which the film grows, limited or not, in K", "methods_and_checks": ["Our own mean-field simulations of thermal ALD on one face of the film, every 25 °C from 50 to 650 °C, with rate constants from plane-wave DFT: rev-vdW-DF2's structures and vibrations, and each functional's single points. Doses are 10 Pa of the precursor for 2 s and 100 Pa of each co-reactant for 10 s. optB88-vdW is close kin to rev-vdW-DF2, and RPBE has no dispersion, which can give a molecule a false barrier to landing. The model has only the film's own surface and buries free carbon only where a quantity says so, so it can miss the decomposition that ends a real window. It assumes that by-products never return, so that an uphill cycle can run, that a dose of Si or B limits itself, and that just one layer of a compound film can react in a cycle, and mixes freely. It also assumes that H and a co-reactant's own species don't crowd the precursor's, though in DFT's layers they do. Many windows rest on that, so a note gives rev-vdW-DF2's value with shared crowding where it differs. Each cycle has its own list of steps, whose choice can change a carbon-bearing precursor's growth hundreds of times, and decide whether there is any. A full layer can jam, since a step's products need their whole size in it, which can give a false lack of growth. Growth can be very sensitive to those sizes: making one residue 7% smaller cut one cycle's a hundredfold, and giving fragments that differ only in H their own sizes, in place of one, moved some onsets by over 200 K, in several functionals alike. Growth counts as the film's where it's near its composition, the precursor doesn't go on depositing with its residues, and no one foreign solid stays favoured, with over one atom a nm² of its foreign elements on the face, through all the doses (in unlimited growth, the precursor's) of the last cycle, or of most of the last ones where they swing. One usually is after some dose, so a real film may be impure. Growth doesn't count as self-limited where a longer dose of the precursor, or of a co-reactant with Al or Zn, was found to raise the deposit steeply, to several layers. All four functionals put every checked deposition from a halide, a carbonyl or RuO4 too far uphill, by about half of its enthalpy's mean size, so a lack of growth, or etching, may be false even where they agree. This model missed our pass mark against published processes (70% of each outcome right, and temperatures within 50 K, better than guessing their median and 75% in order). So did an earlier version, whose cases guided its changes. It ran at its own doses, on flat faces, and is fitted to no case, but wasn't built blind to any. Growth counted, self-limited or not, at any temperature that the paper tried, unless one foreign solid stayed favoured. The figures are rev-vdW-DF2's. Its new cases are too few for a pass. Of 6 processes that grew the metal, it grew it in 3, but all of those are just old cases with one more dose. In 6 that grew an oxide or a nitride, it grew no metal, but nothing else either. For 7 precursors, its temperatures of decomposition were a mean 219 K from the published ones (42% of the absolute temperature; +162 K with its sign), or 120 K (23%; +40 K) if their carbon can become graphite, against 85 K for guessing their median. Many of the published ones are only upper bounds, and one is disputed. On the old cases, which are no test of the changes, it grew the metal in 19 of the 24 that did (RPBE in 4, and rev-vdW-DF2 in 2 if every adsorbate crowds every other), and wrongly in 3 of the 11 that didn't. It was off by 78 K (16%; +58 K) in 18 lowest reported temperatures of growth, against 47 K for guessing, and by 267 K (50%; +255 K) in 8 of decomposition, or 126 K (24%; +37 K) with graphite, against 86 K. Temperatures outside 50 to 650 °C count as those ends, and without graphite 9 of the 15 precursors didn't decompose below 650 °C. Most of the processes that grew the metal burn the ligands of Ru, Rh or Ir, and none confirms the model's growth from a chloride, or of a silicide or an aluminide. The model also missed our pass mark on published processes for Co, Cu, Ni, Pt, W and four nitrides, with no silicide or aluminide among them. They were listed beforehand, but the model was then changed after runs on closely related cycles, and a few weren't calculated. In rev-vdW-DF2 it grew the metal in 13 of 15 that did (7 if every adsorbate crowds every other, and 4 in RPBE), though two of those were only a Cu precursor's own decomposition. The count stayed at 13 until more of nitrogen's steps were added, which made it 14, but that came after these results had been seen, so the gain is no test. It grew the metal in just 2 of 12 more that had been set aside as poorer tests. It grew a conducting nitride in 2 of 10 that did, and only from 450 °C. Of 28 that gave an oxide, another nitride or nothing, it wrongly grew the conductor in 11 (4 with that crowding), and nothing in 14. With O₂ or O₃ as the only co-reactant, all 12 processes of Co, Cu, Ni and W really gave oxides, but it gave the metal in 7. It was off by a mean 122 K (23% of the absolute temperature; +89 K with its sign) in 11 lowest reported temperatures of growth, most of all on the nitrides, against 79 K for guessing their median. In 11 temperatures of decomposition, many only bounds and none on Cu or Ni, it was off by 264 K (51%; +264 K), or 135 K (26%; +84 K) with graphite, against 66 K. Those figures count as 650 °C the 2 that didn't grow below that, and the 7 that didn't decompose (1 with graphite)."], "members": [{"member": "CH3OH", "note": "None up to 923 K in rev-vdW-DF2, r²SCAN+rVV10, optB88-vdW and RPBE. In the model all sites are alike, and each fragment and top has the best place that was found, so on this face every site can act as the step's edge, and the terraces have no paths of their own. As the precursor lands, a ligand already lets go of much of its hold on the metal, so its binding includes that, and its first barriers aren't those of the whole molecule. Whether a search finds such a form is partly chance, and can make similar precursors' binding differ by over 2 eV. The precursor's carbon has no sink in the model's main runs, so any that stays shuts the face, and limits the growth by assumption. A lack of deposition by the precursor alone, or a window's upper end, is therefore no sign that it's stable. In the other limit, if its carbon can also become graphite with no barrier, which may be too easy, the precursor alone first goes on depositing at 375 °C in rev-vdW-DF2. Only bare C atoms and chains become graphite, so any other fragments can jam the face, and delay that by over 100 K."}, {"member": "H2", "note": "With shared crowding, 798 K. The cycles already deposit from 648 K in rev-vdW-DF2 (solid C) and 623 K in optB88-vdW (solid C), and only the favouring of that solid keeps this from counting. How much of it would form wasn't calculated. At 400 °C rev-vdW-DF2 favours solid C after Ir(MeCp)(cod), by 1.10 eV an atom. The model keeps such atoms on top, for another dose to remove, so a real film may be less pure, or that solid. In the model all sites are alike, and each fragment and top has the best place that was found, so on this face every site can act as the step's edge, and the terraces have no paths of their own. As the precursor lands, a ligand already lets go of much of its hold on the metal, so its binding includes that, and its first barriers aren't those of the whole molecule. Whether a search finds such a form is partly chance, and can make similar precursors' binding differ by over 2 eV. The precursor's carbon has no sink in the model's main runs, so any that stays shuts the face, and limits the growth by assumption. A lack of deposition by the precursor alone, or a window's upper end, is therefore no sign that it's stable. In the other limit, if its carbon can also become graphite with no barrier, which may be too easy, the precursor alone first goes on depositing at 375 °C in rev-vdW-DF2. Only bare C atoms and chains become graphite, so any other fragments can jam the face, and delay that by over 100 K. At 350 to 375 °C in rev-vdW-DF2; 400 to 425 °C in r²SCAN+rVV10; 325 to 350 °C in optB88-vdW the cycles don't settle, but swing, and their mean is given. Such swings need the model's uniform layer, and may not be real.", "rev-vdW-DF2": 673.0, "r²SCAN+rVV10": 698.0, "optB88-vdW": 648.0, "RPBE": 523.0}, {"member": "H2O", "note": "With shared crowding, none. The cycles already deposit from 623 K in rev-vdW-DF2 (solid C), 673 K in r²SCAN+rVV10 (solid C) and 573 K in optB88-vdW (solid C), and only the favouring of that solid keeps this from counting. How much of it would form wasn't calculated. At 400 °C rev-vdW-DF2 favours solid C after Ir(MeCp)(cod), by 1.06 eV an atom. The model keeps such atoms on top, for another dose to remove, so a real film may be less pure, or that solid. In the model all sites are alike, and each fragment and top has the best place that was found, so on this face every site can act as the step's edge, and the terraces have no paths of their own. As the precursor lands, a ligand already lets go of much of its hold on the metal, so its binding includes that, and its first barriers aren't those of the whole molecule. Whether a search finds such a form is partly chance, and can make similar precursors' binding differ by over 2 eV. The precursor's carbon has no sink in the model's main runs, so any that stays shuts the face, and limits the growth by assumption. A lack of deposition by the precursor alone, or a window's upper end, is therefore no sign that it's stable. In the other limit, if its carbon can also become graphite with no barrier, which may be too easy, the precursor alone first goes on depositing at 375 °C in rev-vdW-DF2. Only bare C atoms and chains become graphite, so any other fragments can jam the face, and delay that by over 100 K. At 325 to 375 °C in rev-vdW-DF2; 375 to 400 °C in r²SCAN+rVV10; 275 to 325 °C in optB88-vdW the cycles don't settle, but swing, and their mean is given. Such swings need the model's uniform layer, and may not be real.", "rev-vdW-DF2": 648.0, "r²SCAN+rVV10": 698.0, "optB88-vdW": 623.0, "RPBE": 548.0}, {"member": "HCOOH", "note": "With shared crowding, 723 K. The cycles already deposit from 673 K in rev-vdW-DF2 (solid C), 698 K in r²SCAN+rVV10 (solid C) and 548 K in RPBE (solid C), and only the favouring of that solid keeps this from counting. How much of it would form wasn't calculated. In the model all sites are alike, and each fragment and top has the best place that was found, so on this face every site can act as the step's edge, and the terraces have no paths of their own. As the precursor lands, a ligand already lets go of much of its hold on the metal, so its binding includes that, and its first barriers aren't those of the whole molecule. Whether a search finds such a form is partly chance, and can make similar precursors' binding differ by over 2 eV. The precursor's carbon has no sink in the model's main runs, so any that stays shuts the face, and limits the growth by assumption. A lack of deposition by the precursor alone, or a window's upper end, is therefore no sign that it's stable. In the other limit, if its carbon can also become graphite with no barrier, which may be too easy, the precursor alone first goes on depositing at 375 °C in rev-vdW-DF2. Only bare C atoms and chains become graphite, so any other fragments can jam the face, and delay that by over 100 K. At 400 °C in rev-vdW-DF2; 475 °C in r²SCAN+rVV10; 475 °C in optB88-vdW the cycles don't settle, but swing, and their mean is given. Such swings need the model's uniform layer, and may not be real.", "rev-vdW-DF2": 698.0, "r²SCAN+rVV10": 748.0, "optB88-vdW": 748.0, "RPBE": 623.0}, {"member": "N2H4", "note": "With shared crowding, 748 K. The cycles already deposit from 598 K in rev-vdW-DF2 (solid C) and 623 K in optB88-vdW (solid C), and only the favouring of that solid keeps this from counting. How much of it would form wasn't calculated. At 400 °C rev-vdW-DF2 favours solid C after Ir(MeCp)(cod), by 1.09 eV an atom. The model keeps such atoms on top, for another dose to remove, so a real film may be less pure, or that solid. In the model all sites are alike, and each fragment and top has the best place that was found, so on this face every site can act as the step's edge, and the terraces have no paths of their own. As the precursor lands, a ligand already lets go of much of its hold on the metal, so its binding includes that, and its first barriers aren't those of the whole molecule. Whether a search finds such a form is partly chance, and can make similar precursors' binding differ by over 2 eV. The precursor's carbon has no sink in the model's main runs, so any that stays shuts the face, and limits the growth by assumption. A lack of deposition by the precursor alone, or a window's upper end, is therefore no sign that it's stable. In the other limit, if its carbon can also become graphite with no barrier, which may be too easy, the precursor alone first goes on depositing at 375 °C in rev-vdW-DF2. Only bare C atoms and chains become graphite, so any other fragments can jam the face, and delay that by over 100 K. At 350 °C in rev-vdW-DF2; 400 °C in r²SCAN+rVV10; 325 to 375 °C in optB88-vdW the cycles don't settle, but swing, and their mean is given. Such swings need the model's uniform layer, and may not be real.", "rev-vdW-DF2": 648.0, "r²SCAN+rVV10": 698.0, "optB88-vdW": 648.0, "RPBE": 523.0}, {"member": "NH3", "note": "With shared crowding, 723 K. The cycles already deposit from 648 K in rev-vdW-DF2 (solid C), 673 K in r²SCAN+rVV10 (solid C) and 648 K in optB88-vdW (solid C), and only the favouring of that solid keeps this from counting. How much of it would form wasn't calculated. At 400 °C rev-vdW-DF2 favours solid C after Ir(MeCp)(cod), by 1.05 eV an atom. The model keeps such atoms on top, for another dose to remove, so a real film may be less pure, or that solid. In the model all sites are alike, and each fragment and top has the best place that was found, so on this face every site can act as the step's edge, and the terraces have no paths of their own. As the precursor lands, a ligand already lets go of much of its hold on the metal, so its binding includes that, and its first barriers aren't those of the whole molecule. Whether a search finds such a form is partly chance, and can make similar precursors' binding differ by over 2 eV. The precursor's carbon has no sink in the model's main runs, so any that stays shuts the face, and limits the growth by assumption. A lack of deposition by the precursor alone, or a window's upper end, is therefore no sign that it's stable. In the other limit, if its carbon can also become graphite with no barrier, which may be too easy, the precursor alone first goes on depositing at 375 °C in rev-vdW-DF2. Only bare C atoms and chains become graphite, so any other fragments can jam the face, and delay that by over 100 K. At 325 to 375 °C in rev-vdW-DF2; 375 to 400 °C in r²SCAN+rVV10; 350 to 400 °C in optB88-vdW the cycles don't settle, but swing, and their mean is given. Such swings need the model's uniform layer, and may not be real.", "rev-vdW-DF2": 673.0, "r²SCAN+rVV10": 698.0, "optB88-vdW": 698.0, "RPBE": 523.0}, {"member": "O2", "note": "None up to 923 K in RPBE. With shared crowding, none. At 275 °C rev-vdW-DF2 favours solid C after Ir(MeCp)(cod), by 0.87 eV an atom; and IrO2 after O2, by 0.44 eV an atom. The model keeps such atoms on top, for another dose to remove, so a real film may be less pure, or that solid. In the model all sites are alike, and each fragment and top has the best place that was found, so on this face every site can act as the step's edge, and the terraces have no paths of their own. As the precursor lands, a ligand already lets go of much of its hold on the metal, so its binding includes that, and its first barriers aren't those of the whole molecule. Whether a search finds such a form is partly chance, and can make similar precursors' binding differ by over 2 eV. The precursor's carbon has no sink in the model's main runs, so any that stays shuts the face, and limits the growth by assumption. A lack of deposition by the precursor alone, or a window's upper end, is therefore no sign that it's stable. In the other limit, if its carbon can also become graphite with no barrier, which may be too easy, the precursor alone first goes on depositing at 375 °C in rev-vdW-DF2. Only bare C atoms and chains become graphite, so any other fragments can jam the face, and delay that by over 100 K. IrO2 or IrO3 leaves as fast as its vapour pressure in the model allows at 325 to 650 °C in rev-vdW-DF2; 500 to 650 °C in r²SCAN+rVV10; 325 to 650 °C in optB88-vdW. That rate is an upper bound, and the pressure can be several powers of ten off, so any etching, onset or end of growth there is unsure. At 175 and 300 °C in r²SCAN+rVV10 the cycles don't settle, but swing, and their mean is given. Such swings need the model's uniform layer, and may not be real. Up to 400 °C the film is etched as IrO3 in only some functionals (375 to 400 °C in rev-vdW-DF2; 400 °C in optB88-vdW; 100 to 400 °C in RPBE), so that may be their error. At 100 °C that gas's vapour pressure is about 1e-16 Pa in rev-vdW-DF2, 1e-25 Pa in r²SCAN+rVV10, 1e-17 Pa in optB88-vdW and 1e3 Pa in RPBE. In rev-vdW-DF2 at 125 to 225 and 300 to 475 °C the cycles leave over 1.5 units of adsorbed oxide on each nm². It's crowded by its footprint, a rough rule on which the growth can depend strongly.", "rev-vdW-DF2": 448.0, "r²SCAN+rVV10": 448.0, "optB88-vdW": 473.0}, {"member": "O2 and then H2", "note": "None up to 923 K in RPBE. With shared crowding, none. At 250 °C rev-vdW-DF2 favours solid C after Ir(MeCp)(cod), by 0.86 eV an atom; and IrO2 after O2, by 0.47 eV an atom. The model keeps such atoms on top, for another dose to remove, so a real film may be less pure, or that solid. In the model all sites are alike, and each fragment and top has the best place that was found, so on this face every site can act as the step's edge, and the terraces have no paths of their own. As the precursor lands, a ligand already lets go of much of its hold on the metal, so its binding includes that, and its first barriers aren't those of the whole molecule. Whether a search finds such a form is partly chance, and can make similar precursors' binding differ by over 2 eV. The precursor's carbon has no sink in the model's main runs, so any that stays shuts the face, and limits the growth by assumption. A lack of deposition by the precursor alone, or a window's upper end, is therefore no sign that it's stable. In the other limit, if its carbon can also become graphite with no barrier, which may be too easy, the precursor alone first goes on depositing at 375 °C in rev-vdW-DF2. Only bare C atoms and chains become graphite, so any other fragments can jam the face, and delay that by over 100 K. IrO2 or IrO3 leaves as fast as its vapour pressure in the model allows at 325 to 650 °C in rev-vdW-DF2; 500 to 650 °C in r²SCAN+rVV10; 325 to 650 °C in optB88-vdW. That rate is an upper bound, and the pressure can be several powers of ten off, so any etching, onset or end of growth there is unsure. Up to 400 °C the film is etched as IrO3 in only some functionals (375 to 400 °C in rev-vdW-DF2; 400 °C in optB88-vdW; 100 to 400 °C in RPBE), so that may be their error. At 100 °C that gas's vapour pressure is about 1e-16 Pa in rev-vdW-DF2, 1e-25 Pa in r²SCAN+rVV10, 1e-17 Pa in optB88-vdW and 1e3 Pa in RPBE.", "rev-vdW-DF2": 423.0, "r²SCAN+rVV10": 473.0, "optB88-vdW": 423.0}, {"member": "O3", "note": "None up to 923 K in RPBE. With shared crowding, none. The cycles already deposit from 473 K in optB88-vdW (solid IrO2), and only the favouring of that solid keeps this from counting. How much of it would form wasn't calculated. At 300 °C rev-vdW-DF2 favours solid C after Ir(MeCp)(cod), by 0.86 eV an atom; and IrO2 after O3, by 1.06 eV an atom. The model keeps such atoms on top, for another dose to remove, so a real film may be less pure, or that solid. In the model all sites are alike, and each fragment and top has the best place that was found, so on this face every site can act as the step's edge, and the terraces have no paths of their own. As the precursor lands, a ligand already lets go of much of its hold on the metal, so its binding includes that, and its first barriers aren't those of the whole molecule. Whether a search finds such a form is partly chance, and can make similar precursors' binding differ by over 2 eV. The precursor's carbon has no sink in the model's main runs, so any that stays shuts the face, and limits the growth by assumption. A lack of deposition by the precursor alone, or a window's upper end, is therefore no sign that it's stable. In the other limit, if its carbon can also become graphite with no barrier, which may be too easy, the precursor alone first goes on depositing at 375 °C in rev-vdW-DF2. Only bare C atoms and chains become graphite, so any other fragments can jam the face, and delay that by over 100 K. IrO2 or IrO3 leaves as fast as its vapour pressure in the model allows at 325 and 400 to 650 °C in rev-vdW-DF2; 500 to 650 °C in r²SCAN+rVV10; 325 to 650 °C in optB88-vdW; 75 °C in RPBE. That rate is an upper bound, and the pressure can be several powers of ten off, so any etching, onset or end of growth there is unsure. At 275 °C in r²SCAN+rVV10; 200 °C in optB88-vdW the cycles don't settle, but swing, and their mean is given. Such swings need the model's uniform layer, and may not be real. Up to 400 °C the film is etched as IrO3 in only some functionals (400 °C in rev-vdW-DF2; 400 °C in optB88-vdW; 50 to 400 °C in RPBE), so that may be their error. At 50 °C that gas's vapour pressure is about 1e-21 Pa in rev-vdW-DF2, 1e-30 Pa in r²SCAN+rVV10, 1e-22 Pa in optB88-vdW and 1e2 Pa in RPBE. In rev-vdW-DF2 at 50 to 75, 125, 175 to 225 and 325 to 475 °C the cycles leave over 1.5 units of adsorbed oxide on each nm². It's crowded by its footprint, a rough rule on which the growth can depend strongly. Near or below the simulated amounts of O*, DFT's layers rebuild the face or react, so their saturation is unsure, and a real face may go on reacting.", "rev-vdW-DF2": 448.0, "r²SCAN+rVV10": 473.0, "optB88-vdW": 498.0}, {"member": "O3 and then H2", "note": "None up to 923 K in RPBE. With shared crowding, 748 K. At 275 °C rev-vdW-DF2 favours solid C after Ir(MeCp)(cod), by 0.87 eV an atom; and IrO2 after O3, by 1.11 eV an atom. The model keeps such atoms on top, for another dose to remove, so a real film may be less pure, or that solid. In the model all sites are alike, and each fragment and top has the best place that was found, so on this face every site can act as the step's edge, and the terraces have no paths of their own. As the precursor lands, a ligand already lets go of much of its hold on the metal, so its binding includes that, and its first barriers aren't those of the whole molecule. Whether a search finds such a form is partly chance, and can make similar precursors' binding differ by over 2 eV. The precursor's carbon has no sink in the model's main runs, so any that stays shuts the face, and limits the growth by assumption. A lack of deposition by the precursor alone, or a window's upper end, is therefore no sign that it's stable. In the other limit, if its carbon can also become graphite with no barrier, which may be too easy, the precursor alone first goes on depositing at 375 °C in rev-vdW-DF2. Only bare C atoms and chains become graphite, so any other fragments can jam the face, and delay that by over 100 K. IrO2 or IrO3 leaves as fast as its vapour pressure in the model allows at 325 and 400 to 650 °C in rev-vdW-DF2; 500 to 650 °C in r²SCAN+rVV10; 325 to 650 °C in optB88-vdW; 75 °C in RPBE. That rate is an upper bound, and the pressure can be several powers of ten off, so any etching, onset or end of growth there is unsure. At 125 °C in rev-vdW-DF2; 175 °C in r²SCAN+rVV10; 200 °C in optB88-vdW the cycles don't settle, but swing, and their mean is given. Such swings need the model's uniform layer, and may not be real. Up to 400 °C the film is etched as IrO3 in only some functionals (400 °C in rev-vdW-DF2; 400 °C in optB88-vdW; 50 to 400 °C in RPBE), so that may be their error. At 50 °C that gas's vapour pressure is about 1e-21 Pa in rev-vdW-DF2, 1e-30 Pa in r²SCAN+rVV10, 1e-22 Pa in optB88-vdW and 1e2 Pa in RPBE.", "rev-vdW-DF2": 448.0, "r²SCAN+rVV10": 473.0, "optB88-vdW": 423.0}], "agreement": {"margin": 25.0, "all methods but RPBE": {"on_each_member's_sign": {"agree": 9, "disagree": 0}, "on_each_pair's_order": {"agree": 22, "disagree": 0, "too_close_to_tell": 14}}, "all methods": {"on_each_member's_sign": {"agree": 9, "disagree": 0}, "on_each_pair's_order": {"agree": 22, "disagree": 0, "too_close_to_tell": 14}}, "r²SCAN+rVV10 against rev-vdW-DF2": {"on_each_member's_sign": {"agree": 9, "disagree": 0}, "on_each_pair's_order": {"agree": 22, "disagree": 0, "too_close_to_tell": 14}, "mean_difference": 33.3, "mean_absolute_difference_as_percent_of_the_mean_size": 5.9, "mean_absolute_difference_in_changes_between_members_as_percent_of_their_mean_size": 14.4}, "optB88-vdW against rev-vdW-DF2": {"on_each_member's_sign": {"agree": 9, "disagree": 0}, "on_each_pair's_order": {"agree": 22, "disagree": 0, "too_close_to_tell": 14}, "mean_difference": 8.33, "mean_absolute_difference_as_percent_of_the_mean_size": 4.4, "mean_absolute_difference_in_changes_between_members_as_percent_of_their_mean_size": 26.8}, "RPBE against rev-vdW-DF2": {"on_each_member's_sign": {"agree": 5, "disagree": 0}, "on_each_pair's_order": {"agree": 2, "disagree": 0, "too_close_to_tell": 8}, "mean_difference": -120.0, "mean_absolute_difference_as_percent_of_the_mean_size": 18.0, "mean_absolute_difference_in_changes_between_members_as_percent_of_their_mean_size": null}}}, {"quantity": "the width of the film's window of self-limited growth up to 400 °C, in K (25 for each temperature in it)", "methods_and_checks": ["Our own mean-field simulations of thermal ALD on one face of the film, every 25 °C from 50 to 650 °C, with rate constants from plane-wave DFT: rev-vdW-DF2's structures and vibrations, and each functional's single points. Doses are 10 Pa of the precursor for 2 s and 100 Pa of each co-reactant for 10 s. optB88-vdW is close kin to rev-vdW-DF2, and RPBE has no dispersion, which can give a molecule a false barrier to landing. The model has only the film's own surface and buries free carbon only where a quantity says so, so it can miss the decomposition that ends a real window. It assumes that by-products never return, so that an uphill cycle can run, that a dose of Si or B limits itself, and that just one layer of a compound film can react in a cycle, and mixes freely. It also assumes that H and a co-reactant's own species don't crowd the precursor's, though in DFT's layers they do. Many windows rest on that, so a note gives rev-vdW-DF2's value with shared crowding where it differs. Each cycle has its own list of steps, whose choice can change a carbon-bearing precursor's growth hundreds of times, and decide whether there is any. A full layer can jam, since a step's products need their whole size in it, which can give a false lack of growth. Growth can be very sensitive to those sizes: making one residue 7% smaller cut one cycle's a hundredfold, and giving fragments that differ only in H their own sizes, in place of one, moved some onsets by over 200 K, in several functionals alike. Growth counts as the film's where it's near its composition, the precursor doesn't go on depositing with its residues, and no one foreign solid stays favoured, with over one atom a nm² of its foreign elements on the face, through all the doses (in unlimited growth, the precursor's) of the last cycle, or of most of the last ones where they swing. One usually is after some dose, so a real film may be impure. Growth doesn't count as self-limited where a longer dose of the precursor, or of a co-reactant with Al or Zn, was found to raise the deposit steeply, to several layers. All four functionals put every checked deposition from a halide, a carbonyl or RuO4 too far uphill, by about half of its enthalpy's mean size, so a lack of growth, or etching, may be false even where they agree. This model missed our pass mark against published processes (70% of each outcome right, and temperatures within 50 K, better than guessing their median and 75% in order). So did an earlier version, whose cases guided its changes. It ran at its own doses, on flat faces, and is fitted to no case, but wasn't built blind to any. Growth counted, self-limited or not, at any temperature that the paper tried, unless one foreign solid stayed favoured. The figures are rev-vdW-DF2's. Its new cases are too few for a pass. Of 6 processes that grew the metal, it grew it in 3, but all of those are just old cases with one more dose. In 6 that grew an oxide or a nitride, it grew no metal, but nothing else either. For 7 precursors, its temperatures of decomposition were a mean 219 K from the published ones (42% of the absolute temperature; +162 K with its sign), or 120 K (23%; +40 K) if their carbon can become graphite, against 85 K for guessing their median. Many of the published ones are only upper bounds, and one is disputed. On the old cases, which are no test of the changes, it grew the metal in 19 of the 24 that did (RPBE in 4, and rev-vdW-DF2 in 2 if every adsorbate crowds every other), and wrongly in 3 of the 11 that didn't. It was off by 78 K (16%; +58 K) in 18 lowest reported temperatures of growth, against 47 K for guessing, and by 267 K (50%; +255 K) in 8 of decomposition, or 126 K (24%; +37 K) with graphite, against 86 K. Temperatures outside 50 to 650 °C count as those ends, and without graphite 9 of the 15 precursors didn't decompose below 650 °C. Most of the processes that grew the metal burn the ligands of Ru, Rh or Ir, and none confirms the model's growth from a chloride, or of a silicide or an aluminide. The model also missed our pass mark on published processes for Co, Cu, Ni, Pt, W and four nitrides, with no silicide or aluminide among them. They were listed beforehand, but the model was then changed after runs on closely related cycles, and a few weren't calculated. In rev-vdW-DF2 it grew the metal in 13 of 15 that did (7 if every adsorbate crowds every other, and 4 in RPBE), though two of those were only a Cu precursor's own decomposition. The count stayed at 13 until more of nitrogen's steps were added, which made it 14, but that came after these results had been seen, so the gain is no test. It grew the metal in just 2 of 12 more that had been set aside as poorer tests. It grew a conducting nitride in 2 of 10 that did, and only from 450 °C. Of 28 that gave an oxide, another nitride or nothing, it wrongly grew the conductor in 11 (4 with that crowding), and nothing in 14. With O₂ or O₃ as the only co-reactant, all 12 processes of Co, Cu, Ni and W really gave oxides, but it gave the metal in 7. It was off by a mean 122 K (23% of the absolute temperature; +89 K with its sign) in 11 lowest reported temperatures of growth, most of all on the nitrides, against 79 K for guessing their median. In 11 temperatures of decomposition, many only bounds and none on Cu or Ni, it was off by 264 K (51%; +264 K), or 135 K (26%; +84 K) with graphite, against 66 K. Those figures count as 650 °C the 2 that didn't grow below that, and the 7 that didn't decompose (1 with graphite)."], "members": [{"member": "CH3OH", "note": "In the model all sites are alike, and each fragment and top has the best place that was found, so on this face every site can act as the step's edge, and the terraces have no paths of their own. As the precursor lands, a ligand already lets go of much of its hold on the metal, so its binding includes that, and its first barriers aren't those of the whole molecule. Whether a search finds such a form is partly chance, and can make similar precursors' binding differ by over 2 eV. The precursor's carbon has no sink in the model's main runs, so any that stays shuts the face, and limits the growth by assumption. A lack of deposition by the precursor alone, or a window's upper end, is therefore no sign that it's stable. In the other limit, if its carbon can also become graphite with no barrier, which may be too easy, the precursor alone first goes on depositing at 375 °C in rev-vdW-DF2. Only bare C atoms and chains become graphite, so any other fragments can jam the face, and delay that by over 100 K.", "rev-vdW-DF2": 0.0, "r²SCAN+rVV10": 0.0, "optB88-vdW": 0.0, "RPBE": 0.0}, {"member": "H2", "note": "With shared crowding, 0 K. The precursor's own deposition leaves 0 K of rev-vdW-DF2's window if its carbon can also become graphite with no barrier. At 400 °C rev-vdW-DF2 favours solid C after Ir(MeCp)(cod), by 1.10 eV an atom. The model keeps such atoms on top, for another dose to remove, so a real film may be less pure, or that solid. In the model all sites are alike, and each fragment and top has the best place that was found, so on this face every site can act as the step's edge, and the terraces have no paths of their own. As the precursor lands, a ligand already lets go of much of its hold on the metal, so its binding includes that, and its first barriers aren't those of the whole molecule. Whether a search finds such a form is partly chance, and can make similar precursors' binding differ by over 2 eV. The precursor's carbon has no sink in the model's main runs, so any that stays shuts the face, and limits the growth by assumption. A lack of deposition by the precursor alone, or a window's upper end, is therefore no sign that it's stable. In the other limit, if its carbon can also become graphite with no barrier, which may be too easy, the precursor alone first goes on depositing at 375 °C in rev-vdW-DF2. Only bare C atoms and chains become graphite, so any other fragments can jam the face, and delay that by over 100 K. At 350 to 375 °C in rev-vdW-DF2; 400 to 425 °C in r²SCAN+rVV10; 325 to 350 °C in optB88-vdW the cycles don't settle, but swing, and their mean is given. Such swings need the model's uniform layer, and may not be real.", "rev-vdW-DF2": 25.0, "r²SCAN+rVV10": 0.0, "optB88-vdW": 50.0, "RPBE": 175.0}, {"member": "H2O", "note": "With shared crowding, 0 K. The precursor's own deposition leaves 0 K of rev-vdW-DF2's window if its carbon can also become graphite with no barrier. At 400 °C rev-vdW-DF2 favours solid C after Ir(MeCp)(cod), by 1.06 eV an atom. The model keeps such atoms on top, for another dose to remove, so a real film may be less pure, or that solid. In the model all sites are alike, and each fragment and top has the best place that was found, so on this face every site can act as the step's edge, and the terraces have no paths of their own. As the precursor lands, a ligand already lets go of much of its hold on the metal, so its binding includes that, and its first barriers aren't those of the whole molecule. Whether a search finds such a form is partly chance, and can make similar precursors' binding differ by over 2 eV. The precursor's carbon has no sink in the model's main runs, so any that stays shuts the face, and limits the growth by assumption. A lack of deposition by the precursor alone, or a window's upper end, is therefore no sign that it's stable. In the other limit, if its carbon can also become graphite with no barrier, which may be too easy, the precursor alone first goes on depositing at 375 °C in rev-vdW-DF2. Only bare C atoms and chains become graphite, so any other fragments can jam the face, and delay that by over 100 K. At 325 to 375 °C in rev-vdW-DF2; 375 to 400 °C in r²SCAN+rVV10; 275 to 325 °C in optB88-vdW the cycles don't settle, but swing, and their mean is given. Such swings need the model's uniform layer, and may not be real.", "rev-vdW-DF2": 50.0, "r²SCAN+rVV10": 0.0, "optB88-vdW": 75.0, "RPBE": 150.0}, {"member": "HCOOH", "note": "In the model all sites are alike, and each fragment and top has the best place that was found, so on this face every site can act as the step's edge, and the terraces have no paths of their own. As the precursor lands, a ligand already lets go of much of its hold on the metal, so its binding includes that, and its first barriers aren't those of the whole molecule. Whether a search finds such a form is partly chance, and can make similar precursors' binding differ by over 2 eV. The precursor's carbon has no sink in the model's main runs, so any that stays shuts the face, and limits the growth by assumption. A lack of deposition by the precursor alone, or a window's upper end, is therefore no sign that it's stable. In the other limit, if its carbon can also become graphite with no barrier, which may be too easy, the precursor alone first goes on depositing at 375 °C in rev-vdW-DF2. Only bare C atoms and chains become graphite, so any other fragments can jam the face, and delay that by over 100 K. At 400 °C in rev-vdW-DF2; 475 °C in r²SCAN+rVV10; 475 °C in optB88-vdW the cycles don't settle, but swing, and their mean is given. Such swings need the model's uniform layer, and may not be real.", "rev-vdW-DF2": 0.0, "r²SCAN+rVV10": 0.0, "optB88-vdW": 0.0, "RPBE": 75.0}, {"member": "N2H4", "note": "With shared crowding, 0 K. The precursor's own deposition leaves 0 K of rev-vdW-DF2's window if its carbon can also become graphite with no barrier. At 400 °C rev-vdW-DF2 favours solid C after Ir(MeCp)(cod), by 1.09 eV an atom. The model keeps such atoms on top, for another dose to remove, so a real film may be less pure, or that solid. In the model all sites are alike, and each fragment and top has the best place that was found, so on this face every site can act as the step's edge, and the terraces have no paths of their own. As the precursor lands, a ligand already lets go of much of its hold on the metal, so its binding includes that, and its first barriers aren't those of the whole molecule. Whether a search finds such a form is partly chance, and can make similar precursors' binding differ by over 2 eV. The precursor's carbon has no sink in the model's main runs, so any that stays shuts the face, and limits the growth by assumption. A lack of deposition by the precursor alone, or a window's upper end, is therefore no sign that it's stable. In the other limit, if its carbon can also become graphite with no barrier, which may be too easy, the precursor alone first goes on depositing at 375 °C in rev-vdW-DF2. Only bare C atoms and chains become graphite, so any other fragments can jam the face, and delay that by over 100 K. At 350 °C in rev-vdW-DF2; 400 °C in r²SCAN+rVV10; 325 to 375 °C in optB88-vdW the cycles don't settle, but swing, and their mean is given. Such swings need the model's uniform layer, and may not be real.", "rev-vdW-DF2": 50.0, "r²SCAN+rVV10": 0.0, "optB88-vdW": 50.0, "RPBE": 175.0}, {"member": "NH3", "note": "With shared crowding, 0 K. The precursor's own deposition leaves 0 K of rev-vdW-DF2's window if its carbon can also become graphite with no barrier. At 400 °C rev-vdW-DF2 favours solid C after Ir(MeCp)(cod), by 1.05 eV an atom. The model keeps such atoms on top, for another dose to remove, so a real film may be less pure, or that solid. In the model all sites are alike, and each fragment and top has the best place that was found, so on this face every site can act as the step's edge, and the terraces have no paths of their own. As the precursor lands, a ligand already lets go of much of its hold on the metal, so its binding includes that, and its first barriers aren't those of the whole molecule. Whether a search finds such a form is partly chance, and can make similar precursors' binding differ by over 2 eV. The precursor's carbon has no sink in the model's main runs, so any that stays shuts the face, and limits the growth by assumption. A lack of deposition by the precursor alone, or a window's upper end, is therefore no sign that it's stable. In the other limit, if its carbon can also become graphite with no barrier, which may be too easy, the precursor alone first goes on depositing at 375 °C in rev-vdW-DF2. Only bare C atoms and chains become graphite, so any other fragments can jam the face, and delay that by over 100 K. At 325 to 375 °C in rev-vdW-DF2; 375 to 400 °C in r²SCAN+rVV10; 350 to 400 °C in optB88-vdW the cycles don't settle, but swing, and their mean is given. Such swings need the model's uniform layer, and may not be real.", "rev-vdW-DF2": 25.0, "r²SCAN+rVV10": 0.0, "optB88-vdW": 0.0, "RPBE": 175.0}, {"member": "O2", "note": "With shared crowding, 0 K. At 275 °C rev-vdW-DF2 favours solid C after Ir(MeCp)(cod), by 0.87 eV an atom; and IrO2 after O2, by 0.44 eV an atom. The model keeps such atoms on top, for another dose to remove, so a real film may be less pure, or that solid. In the model all sites are alike, and each fragment and top has the best place that was found, so on this face every site can act as the step's edge, and the terraces have no paths of their own. As the precursor lands, a ligand already lets go of much of its hold on the metal, so its binding includes that, and its first barriers aren't those of the whole molecule. Whether a search finds such a form is partly chance, and can make similar precursors' binding differ by over 2 eV. The precursor's carbon has no sink in the model's main runs, so any that stays shuts the face, and limits the growth by assumption. A lack of deposition by the precursor alone, or a window's upper end, is therefore no sign that it's stable. In the other limit, if its carbon can also become graphite with no barrier, which may be too easy, the precursor alone first goes on depositing at 375 °C in rev-vdW-DF2. Only bare C atoms and chains become graphite, so any other fragments can jam the face, and delay that by over 100 K. IrO2 or IrO3 leaves as fast as its vapour pressure in the model allows at 325 to 650 °C in rev-vdW-DF2; 500 to 650 °C in r²SCAN+rVV10; 325 to 650 °C in optB88-vdW. That rate is an upper bound, and the pressure can be several powers of ten off, so any etching, onset or end of growth there is unsure. At 175 and 300 °C in r²SCAN+rVV10 the cycles don't settle, but swing, and their mean is given. Such swings need the model's uniform layer, and may not be real. Up to 400 °C the film is etched as IrO3 in only some functionals (375 to 400 °C in rev-vdW-DF2; 400 °C in optB88-vdW; 100 to 400 °C in RPBE), so that may be their error. At 100 °C that gas's vapour pressure is about 1e-16 Pa in rev-vdW-DF2, 1e-25 Pa in r²SCAN+rVV10, 1e-17 Pa in optB88-vdW and 1e3 Pa in RPBE. In rev-vdW-DF2 at 125 to 225 and 300 to 475 °C the cycles leave over 1.5 units of adsorbed oxide on each nm². It's crowded by its footprint, a rough rule on which the growth can depend strongly.", "rev-vdW-DF2": 175.0, "r²SCAN+rVV10": 200.0, "optB88-vdW": 200.0, "RPBE": 0.0}, {"member": "O2 and then H2", "note": "With shared crowding, 0 K. At 250 °C rev-vdW-DF2 favours solid C after Ir(MeCp)(cod), by 0.86 eV an atom; and IrO2 after O2, by 0.47 eV an atom. The model keeps such atoms on top, for another dose to remove, so a real film may be less pure, or that solid. In the model all sites are alike, and each fragment and top has the best place that was found, so on this face every site can act as the step's edge, and the terraces have no paths of their own. As the precursor lands, a ligand already lets go of much of its hold on the metal, so its binding includes that, and its first barriers aren't those of the whole molecule. Whether a search finds such a form is partly chance, and can make similar precursors' binding differ by over 2 eV. The precursor's carbon has no sink in the model's main runs, so any that stays shuts the face, and limits the growth by assumption. A lack of deposition by the precursor alone, or a window's upper end, is therefore no sign that it's stable. In the other limit, if its carbon can also become graphite with no barrier, which may be too easy, the precursor alone first goes on depositing at 375 °C in rev-vdW-DF2. Only bare C atoms and chains become graphite, so any other fragments can jam the face, and delay that by over 100 K. IrO2 or IrO3 leaves as fast as its vapour pressure in the model allows at 325 to 650 °C in rev-vdW-DF2; 500 to 650 °C in r²SCAN+rVV10; 325 to 650 °C in optB88-vdW. That rate is an upper bound, and the pressure can be several powers of ten off, so any etching, onset or end of growth there is unsure. Up to 400 °C the film is etched as IrO3 in only some functionals (375 to 400 °C in rev-vdW-DF2; 400 °C in optB88-vdW; 100 to 400 °C in RPBE), so that may be their error. At 100 °C that gas's vapour pressure is about 1e-16 Pa in rev-vdW-DF2, 1e-25 Pa in r²SCAN+rVV10, 1e-17 Pa in optB88-vdW and 1e3 Pa in RPBE.", "rev-vdW-DF2": 225.0, "r²SCAN+rVV10": 225.0, "optB88-vdW": 250.0, "RPBE": 0.0}, {"member": "O3", "note": "With shared crowding, 0 K. The precursor's own deposition leaves 150 K of rev-vdW-DF2's window if its carbon can also become graphite with no barrier. At 300 °C rev-vdW-DF2 favours solid C after Ir(MeCp)(cod), by 0.86 eV an atom; and IrO2 after O3, by 1.06 eV an atom. The model keeps such atoms on top, for another dose to remove, so a real film may be less pure, or that solid. In the model all sites are alike, and each fragment and top has the best place that was found, so on this face every site can act as the step's edge, and the terraces have no paths of their own. As the precursor lands, a ligand already lets go of much of its hold on the metal, so its binding includes that, and its first barriers aren't those of the whole molecule. Whether a search finds such a form is partly chance, and can make similar precursors' binding differ by over 2 eV. The precursor's carbon has no sink in the model's main runs, so any that stays shuts the face, and limits the growth by assumption. A lack of deposition by the precursor alone, or a window's upper end, is therefore no sign that it's stable. In the other limit, if its carbon can also become graphite with no barrier, which may be too easy, the precursor alone first goes on depositing at 375 °C in rev-vdW-DF2. Only bare C atoms and chains become graphite, so any other fragments can jam the face, and delay that by over 100 K. IrO2 or IrO3 leaves as fast as its vapour pressure in the model allows at 325 and 400 to 650 °C in rev-vdW-DF2; 500 to 650 °C in r²SCAN+rVV10; 325 to 650 °C in optB88-vdW; 75 °C in RPBE. That rate is an upper bound, and the pressure can be several powers of ten off, so any etching, onset or end of growth there is unsure. At 275 °C in r²SCAN+rVV10; 200 °C in optB88-vdW the cycles don't settle, but swing, and their mean is given. Such swings need the model's uniform layer, and may not be real. Up to 400 °C the film is etched as IrO3 in only some functionals (400 °C in rev-vdW-DF2; 400 °C in optB88-vdW; 50 to 400 °C in RPBE), so that may be their error. At 50 °C that gas's vapour pressure is about 1e-21 Pa in rev-vdW-DF2, 1e-30 Pa in r²SCAN+rVV10, 1e-22 Pa in optB88-vdW and 1e2 Pa in RPBE. In rev-vdW-DF2 at 50 to 75, 125, 175 to 225 and 325 to 475 °C the cycles leave over 1.5 units of adsorbed oxide on each nm². It's crowded by its footprint, a rough rule on which the growth can depend strongly. Near or below the simulated amounts of O*, DFT's layers rebuild the face or react, so their saturation is unsure, and a real face may go on reacting.", "rev-vdW-DF2": 175.0, "r²SCAN+rVV10": 175.0, "optB88-vdW": 175.0, "RPBE": 0.0}, {"member": "O3 and then H2", "note": "With shared crowding, 0 K. The precursor's own deposition leaves 200 K of rev-vdW-DF2's window if its carbon can also become graphite with no barrier. At 275 °C rev-vdW-DF2 favours solid C after Ir(MeCp)(cod), by 0.87 eV an atom; and IrO2 after O3, by 1.11 eV an atom. The model keeps such atoms on top, for another dose to remove, so a real film may be less pure, or that solid. In the model all sites are alike, and each fragment and top has the best place that was found, so on this face every site can act as the step's edge, and the terraces have no paths of their own. As the precursor lands, a ligand already lets go of much of its hold on the metal, so its binding includes that, and its first barriers aren't those of the whole molecule. Whether a search finds such a form is partly chance, and can make similar precursors' binding differ by over 2 eV. The precursor's carbon has no sink in the model's main runs, so any that stays shuts the face, and limits the growth by assumption. A lack of deposition by the precursor alone, or a window's upper end, is therefore no sign that it's stable. In the other limit, if its carbon can also become graphite with no barrier, which may be too easy, the precursor alone first goes on depositing at 375 °C in rev-vdW-DF2. Only bare C atoms and chains become graphite, so any other fragments can jam the face, and delay that by over 100 K. IrO2 or IrO3 leaves as fast as its vapour pressure in the model allows at 325 and 400 to 650 °C in rev-vdW-DF2; 500 to 650 °C in r²SCAN+rVV10; 325 to 650 °C in optB88-vdW; 75 °C in RPBE. That rate is an upper bound, and the pressure can be several powers of ten off, so any etching, onset or end of growth there is unsure. At 125 °C in rev-vdW-DF2; 175 °C in r²SCAN+rVV10; 200 °C in optB88-vdW the cycles don't settle, but swing, and their mean is given. Such swings need the model's uniform layer, and may not be real. Up to 400 °C the film is etched as IrO3 in only some functionals (400 °C in rev-vdW-DF2; 400 °C in optB88-vdW; 50 to 400 °C in RPBE), so that may be their error. At 50 °C that gas's vapour pressure is about 1e-21 Pa in rev-vdW-DF2, 1e-30 Pa in r²SCAN+rVV10, 1e-22 Pa in optB88-vdW and 1e2 Pa in RPBE.", "rev-vdW-DF2": 225.0, "r²SCAN+rVV10": 225.0, "optB88-vdW": 250.0, "RPBE": 0.0}], "agreement": {"margin": 25.0, "all methods but RPBE": {"on_each_member's_sign": {"agree": 4, "disagree": 0, "too_close_to_tell": 6}, "on_each_pair's_order": {"agree": 26, "disagree": 0, "too_close_to_tell": 19}}, "all methods": {"on_each_member's_sign": {"agree": 0, "disagree": 0, "too_close_to_tell": 10}, "on_each_pair's_order": {"agree": 0, "disagree": 20, "too_close_to_tell": 25}}, "r²SCAN+rVV10 against rev-vdW-DF2": {"on_each_member's_sign": {"agree": 4, "disagree": 0, "too_close_to_tell": 6}, "on_each_pair's_order": {"agree": 26, "disagree": 0, "too_close_to_tell": 19}, "mean_difference": -12.5, "mean_absolute_difference_as_percent_of_the_mean_size": 18.4, "mean_absolute_difference_in_changes_between_members_as_percent_of_their_mean_size": 25.5}, "optB88-vdW against rev-vdW-DF2": {"on_each_member's_sign": {"agree": 6, "disagree": 0, "too_close_to_tell": 4}, "on_each_pair's_order": {"agree": 32, "disagree": 0, "too_close_to_tell": 13}, "mean_difference": 10.0, "mean_absolute_difference_as_percent_of_the_mean_size": 15.8, "mean_absolute_difference_in_changes_between_members_as_percent_of_their_mean_size": 17.7}, "RPBE against rev-vdW-DF2": {"on_each_member's_sign": {"agree": 2, "disagree": 0, "too_close_to_tell": 8}, "on_each_pair's_order": {"agree": 4, "disagree": 20, "too_close_to_tell": 21}, "mean_difference": -20.0, "mean_absolute_difference_as_percent_of_the_mean_size": 147.4, "mean_absolute_difference_in_changes_between_members_as_percent_of_their_mean_size": 175.0}}}]}